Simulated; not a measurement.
{"series": "Adsorption of SiMe2(NMe2)2 on bixbyite Y₂O₃(111)", "what_changes": "how the surface is ended", "about": "These values are gathered from the members' own records, and the series may have further members that aren't given here. A pair of members is compared in the methods that have both. The methods disagree on it if two put it in opposite orders, each by more than any stated margin, and it's otherwise too close to tell if one is within that margin. Signs are counted likewise. A percentage is null where the mean size is within the margin. Agreement between methods doesn't show that they're right.", "quantities": [{"quantity": "adsorption energy, in eV", "methods_and_checks": ["Plane-wave PAW DFT, with one adsorbate in a periodic slab's cell. A learned potential proposed the poses, r²SCAN+rVV10 relaxed the best, and the other functionals took its lowest structure, which they relaxed again on metals and left as it was elsewhere, so another form may be lower in them. Each value is for the lowest structure found in which the adsorbate stays whole, counted from the clean slab and the free adsorbate, and is negative for binding. A member that reacted in every start, or in effect in its lowest structure, is missing. Reactions weren't searched for and no barrier was calculated, so a member with no remark on a lower product may be only metastable too. Members can also differ in their cell, as each one's coverage shows, and unlike surfaces in their slab's thickness and in how fully they're ended."], "members": [{"member": "bare bixbyite Y₂O₃(111)", "note": "0.5 per nm²; N bonded to the surface's Y at 2.68 Å; its class is unchecked against measurements", "r²SCAN+rVV10": -1.61, "rev-vdW-DF2": -1.35, "RPBE-D3": -1.47, "HSE06-D3": -1.78, "ωB97M-V": -1.76}, {"member": "fluorinated bixbyite Y₂O₃(111), with 3.1 bridging F per nm²", "note": "0.5 per nm²; N bonded to the surface's Y at 2.76 Å; its class is unchecked against measurements", "r²SCAN+rVV10": -1.36, "rev-vdW-DF2": -1.07, "RPBE-D3": -1.19, "HSE06-D3": -1.5, "ωB97M-V": -1.48}, {"member": "hydroxylated bixbyite Y₂O₃(111), with 3.1 bridging OH per nm²", "note": "0.5 per nm²; N bonded to the surface's Y at 2.75 Å; its class is unchecked against measurements", "r²SCAN+rVV10": -1.07, "rev-vdW-DF2": -0.81, "RPBE-D3": -0.86, "HSE06-D3": -1.19, "ωB97M-V": -1.17}], "agreement": {"margin": 0.05, "all methods": {"on_each_member's_sign": {"agree": 3, "disagree": 0}, "on_each_pair's_order": {"agree": 3, "disagree": 0}}, "rev-vdW-DF2 against r²SCAN+rVV10": {"on_each_member's_sign": {"agree": 3, "disagree": 0}, "on_each_pair's_order": {"agree": 3, "disagree": 0}, "mean_difference": 0.27, "mean_absolute_difference_as_percent_of_the_mean_size": 20.0, "mean_absolute_difference_in_changes_between_members_as_percent_of_their_mean_size": 5.6}, "RPBE-D3 against r²SCAN+rVV10": {"on_each_member's_sign": {"agree": 3, "disagree": 0}, "on_each_pair's_order": {"agree": 3, "disagree": 0}, "mean_difference": 0.173, "mean_absolute_difference_as_percent_of_the_mean_size": 12.9, "mean_absolute_difference_in_changes_between_members_as_percent_of_their_mean_size": 13.0}, "HSE06-D3 against r²SCAN+rVV10": {"on_each_member's_sign": {"agree": 3, "disagree": 0}, "on_each_pair's_order": {"agree": 3, "disagree": 0}, "mean_difference": -0.143, "mean_absolute_difference_as_percent_of_the_mean_size": 10.6, "mean_absolute_difference_in_changes_between_members_as_percent_of_their_mean_size": 9.3}, "ωB97M-V against r²SCAN+rVV10": {"on_each_member's_sign": {"agree": 3, "disagree": 0}, "on_each_pair's_order": {"agree": 3, "disagree": 0}, "mean_difference": -0.123, "mean_absolute_difference_as_percent_of_the_mean_size": 9.2, "mean_absolute_difference_in_changes_between_members_as_percent_of_their_mean_size": 9.3}}}]}